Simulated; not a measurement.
{"formula": "BaCe2Si2S8", "space_group": "Cc", "property": "refractive index and optical absorption", "method": {"name": "r²SCAN+rVV10 by independent particles, moved to HSE06's gap, without excitons, local fields, phonons or spin–orbit coupling", "program": "dft", "known_error": "We have no test on magnets, and in our tests on 54 other crystals with direct gaps over 1.2 eV, it missed the refractive index measured below the gap by 3% on average."}, "notes": ["Spin–orbit coupling, which is left out, splits a partly filled f shell, and may change the gap and this spectrum markedly.", "The onsets share the error of HSE06's gap. We have no test on such magnets, and in our tests on 44 magnetic insulators of 3d metals HSE06 missed the measured gap by 0.7 eV on average.", "The remaining notes are on the crystal's structure and ground state.", "r²SCAN leaves the 4f electron of trivalent Ce at the Fermi level, which can make an insulator a metal. A partly filled 4f shell has several states in r²SCAN, and a calculation can end in one that is up to 0.1 eV per atom above the lowest.", "r²SCAN+rVV10 can choose the wrong magnetic order, or give one to a crystal that really has none."], "caution": "Some of these results are doubtful; see the notes after them.", "values": {"refractive_index_at_long_wavelengths": 2.07, "electronic_permittivity": 4.3, "refractive_index_at_589_nm": 2.12, "refractive_index_at_589_nm_by_polarisation": {"along b": 2.1, "at 9° from a": 2.1, "nearly perpendicular to the ab plane": 2.15}, "birefringence_at_long_wavelengths": 0.048, "birefringence_at_589_nm": 0.052, "abbe_number": 36, "onset_of_direct_absorption_at_1_per_μm_eV": 3.81, "onset_above_band_gap_eV": 0.05, "onset_of_direct_absorption_at_10_per_μm_eV": 5.87, "direct_absorption_at_589_nm_per_μm": 0, "efficiency_of_an_ideal_solar_cell_0.5_μm_thick_by_direct_absorption_percent": 0.2}, "structure": {"cell": {"a": 15.465, "b": 9.276, "c": 10.284, "beta": 118.57}, "sites": [["Ba", "4a", 0, 0.073, 0], ["Ce", "4a", 0.1742, 0.443, 0.4846], ["Ce", "4a", 0.3293, 0.0962, 0.9871], ["Si", "4a", 0.0885, 0.2698, 0.7214], ["Si", "4a", 0.2592, 0.2376, 0.2578], ["S", "4a", 0.0057, 0.4036, 0.7873], ["S", "4a", 0.0104, 0.2727, 0.4841], ["S", "4a", 0.1076, 0.0648, 0.8182], ["S", "4a", 0.1197, 0.3325, 0.1823], ["S", "4a", 0.235, 0.3482, 0.7934], ["S", "4a", 0.2614, 0.0221, 0.1911], ["S", "4a", 0.3274, 0.2358, 0.4947], ["S", "4a", 0.3332, 0.3625, 0.1655]], "relaxed_in": "r²SCAN+rVV10", "starting_structure": "a guess, made by putting other elements into another crystal's structure, and relaxing or resizing it with learned potentials"}, "ground_state": {"method": "r²SCAN+rVV10", "program": "dft", "energy_above_hull_meV_per_atom": 0, "magnetic_order": "ferromagnetic", "kind_of_order_is_decided_in_this_method": false}, "notes_on_the_results": {"notes": ["Every transition is moved up by 2.80 eV, which makes the least direct gap 3.80 eV, as in HSE06. The band gap in HSE06 is 3.76 eV, and without phonons nothing is absorbed between the two.", "The transition across r²SCAN+rVV10's least direct gap, at Γ, is forbidden or nearly so: its Kane energy 2|p|²/m is under 0.01 eV. No transition at that point up to 3.0 eV higher has a mean Kane energy of 1 eV.", "The polarisations' onsets lie close together: their spread, from where one reaches 1 per μm to where all do, is 0.02 eV.", "Up to 11 eV, the mean ε₂, smoothed by 0.1 eV, has a peak of 8.4 at 9.5 eV.", "The shift exceeds the gap that it corrects, so the strength of the absorption near the edge is uncertain. Where that absorption is strong, the index is uncertain too, even at long wavelengths. In a magnet one shift for all transitions is crude, and those within an ion's own shell, which colour many such crystals, are missing. r²SCAN+rVV10 misplaces the f levels of Ce, so the transitions from or to them are unreliable.", "The remaining notes are on the crystal's structure and ground state.", "The magnetic order is undecided, since the lowest states are too close to rank with confidence.", "Beside the open 4f shell of trivalent Ce, the gap in r²SCAN+rVV10 usually opens at the 4f levels, and one of this size was typically a third of HSE06's in our tests."]}, "run_times": {"this_property": ["HSE06 single point with band energies (26 atoms, 16 k-points, bands at 3 k-points, spin-polarised): 27 min on 32 vCPUs (Intel Xeon).", "r²SCAN+rVV10 single point with independent-particle optics, with its SCF unconverged (26 atoms, 60 k-points, 176 empty bands, spin-polarised): 17 min on 16 vCPUs (Intel Xeon).", "r²SCAN+rVV10 single point with independent-particle optics (26 atoms, 60 k-points, 176 empty bands, k·p interpolation between the k-points, spin-polarised): 43 min on 32 vCPUs (Intel Xeon).", "r²SCAN+rVV10 single point with independent-particle optics (26 atoms, 60 k-points, 1 k-point for the optics, 97 empty bands, spin-polarised): 10 min on 16 vCPUs (AMD EPYC).", "Together these used 45 vCPU-hours."]}}